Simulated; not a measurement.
{"property": "nucleation of a metal on a surface: a small cluster, flat against heaped", "metal": "Rh", "atoms": 5, "substrate": "bare RuAl(110)", "series": ["Rh clusters on bare RuAl(110), by the number of atoms", "Clusters of 5 atoms on bare RuAl(110), by the metal", "Clusters of 5 Rh atoms, by the substrate"], "slab": "The slab was cut from the bulk crystal, with 4 atomic layers. The lowest 2 are held at the bulk's places. Its cell has 64 atoms. In r²SCAN+rVV10 this slab is slightly lower with weak magnetic moments, which may be an artefact of the functional.", "method": "Plane-wave PAW DFT, with a dipole correction, a 3×3 k-mesh and 0.15 eV of Gaussian smearing, from which the energies are extrapolated to none. PBEsol (cutoff 420 eV) chose the structures. r²SCAN+rVV10 (450 eV) and RPBE (420 eV) relaxed those again wherever they give a value, with no wider search. All are on r²SCAN+rVV10's lattice. In the DFT code each final energy had a search for lower electronic states with collinear spins, which doesn't try every magnetic order. There is no spin–orbit, zero-point or thermal term, and no vibrations were calculated. The free atom is in each method's lowest state, which needn't be the real atom's.", "search": "The learned potentials PET-MAD-S v1.6.0 and PET-OMat-S v1.0.0 (with D3) and a third one relaxed 510 random, grown and altered starts, and any that split or came within 4.3 Å of its periodic image was dropped. PBEsol at 420 eV on a 2×2 k-mesh shifted off Γ began to relax 24 of their low structures, and went on with 7, of which 4 had the full settings. A potential also chose some of the relaxations' steps, but every structure here ends on DFT's own forces (at most 0.06 eV/Å, or 0.08 in the other relaxed methods). In r²SCAN+rVV10 the lone adatom is a lower one, at another site or spin than the one that is printed, from a separate search for its diffusion in the same cell. The clusters had no such search, so that is left out of the agreement on the binding's sign.", "definitions": "A cluster is heaped if an atom sits on top of others, or stands over 1.2 Å above one and clearly further from the slab, so an upright one counts. Any other is called flat, and can be tilted, puckered or even three-dimensional. Either may be a saddle. One under which a bond of the slab has parted counts apart, as reacted. Reactions, alloying and defects weren't searched for. But for their difference, the energies are of the lower of flat and heaped, and a positive binding is a gain.", "known_errors": "This method missed our own marks against measurements. In r²SCAN+rVV10, dimers' binding on metals had a median error of 47% (0.09 eV; always guessing the measured median gives 34%), too strong in 6 of 14, with the right sign in 10 of 11 changes over 0.1 eV. Lone atoms' binding, nearly all on metals, had a median error of 26% (0.53 eV; always guessing the measured median gives 15%), too strong in 21 of 26, with the right sign in 48 of 62 changes over 0.1 eV. Whether the flat cluster of six is the lower gave the observed wetting in 50 of 59 pairs, and wrongly said 'wets' in 9 and 'does not wet' in 0, while guessing that metals alone are wetted gets 50. No nitride, silica or passivated face was among these. A search of twice the effort from another seed, on 25 random pairs of this sort, ended over 0.1 eV lower for 8 of 129 structures and as much higher for 1 (by at most 1.2 eV, or 11% of that one's binding against free atoms). It found 6 forms that the first hadn't, and missed 3. With a denser mesh (and a metal one layer thicker) or a wider sheet, the binding per atom of 12 clusters of four against free atoms moved by at most 0.09 eV (2%). Heaped less flat moved by at most 0.11 eV (10% of its mean size), but for one case whose new search missed the lowest heap, by 2.0 eV.", "doubts": ["Some of these results are doubtful; see the notes after them."], "energies_eV": {"heaped less flat, for the whole cluster (positive if flat is lower)": {"PBEsol": 1.26, "r²SCAN+rVV10": 1.15, "RPBE": 1.16}, "binding per atom, against lone adatoms": {"PBEsol": 0.38, "r²SCAN+rVV10": 0.28, "RPBE": 0.31}, "binding of the last atom, against a lone adatom": {"PBEsol": 0.74, "r²SCAN+rVV10": 0.5, "RPBE": 0.6}, "energy per atom over the bulk metal": {"PBEsol": 0.57, "r²SCAN+rVV10": 0.56, "RPBE": 0.35}, "binding per atom, against free atoms": {"PBEsol": 6.1, "r²SCAN+rVV10": 5.23, "RPBE": 4.64}, "binding against two clusters, of 3 and 2 atoms": {"PBEsol": 0.51, "r²SCAN+rVV10": 0.47, "RPBE": 0.41}}, "agreement_on_the_sign": {"heaped less flat, for the whole cluster (positive if flat is lower)": "all 3 methods agree", "binding per atom, against lone adatoms": "all 2 methods agree"}, "structures_in_PBEsol": {"surface_cell_ang": [[11.91, 0.0], [-5.95, 8.42]], "flat": {"shape": "planar", "raised_atoms": 0, "distances_between_neighbours_ang": [2.54, 2.55, 2.59, 2.59, 2.88], "each_atom's_nearest_in_the_slab_ang": ["Ru 2.43, Ru 2.52, Al 2.61, Al 2.70", "Al 2.40, Al 2.43, Ru 2.67, Ru 2.74", "Ru 2.52, Ru 2.52, Al 2.61, Al 2.85", "Al 2.40, Al 2.43, Ru 2.67, Ru 2.74", "Ru 2.42, Ru 2.52, Al 2.61, Al 2.70"], "heights_over_the_clean_slab's_highest_atom_but_H_ang": [1.81, 1.77, 1.9, 1.77, 1.81], "largest_move_of_a_slab_atom_but_H_ang": 0.26, "bader_charge_e": -3.02, "atoms'_Hirshfeld_moments_muB": [0.0, 0.0, 0.0, 0.0, 0.0], "moment_of_the_cell_muB": 0.0, "work_function_eV": 4.47, "binding_within_the_cluster_lifted_off_and_frozen_eV": 11.62, "binding_of_that_frozen_cluster_to_the_slab_eV": 18.88, "distance_to_its_periodic_image_ang": 5.2, "atoms_from_its_middle_ang": ["Rh 3.12 -1.57 0.00", "Rh -1.44 0.33 -0.04", "Rh 0.00 2.48 0.09", "Rh 1.44 0.33 -0.04", "Rh -3.12 -1.58 -0.01"], "nearest_slab_atoms_ang": ["Al 0.00 0.49 -1.96", "Ru -4.72 -1.73 -1.82", "Ru 4.71 -1.73 -1.83", "Al 3.11 0.31 -1.81", "Al -3.11 0.31 -1.81", "Ru -1.73 2.47 -1.74", "Ru 1.73 2.47 -1.74", "Ru -1.35 -1.68 -1.79", "Ru 1.35 -1.68 -1.79", "Al 0.00 4.39 -1.70", "Al -2.95 -3.67 -1.69", "Al 2.95 -3.67 -1.69"]}, "heaped": {"shape": "three-dimensional", "raised_atoms": 1, "distances_between_neighbours_ang": [2.56, 2.56, 2.57, 2.57, 2.57, 2.57, 2.58, 2.58], "each_atom's_nearest_in_the_slab_ang": ["Al 2.40, Ru 2.50, Ru 2.58", "Al 4.10", "Al 2.40, Ru 2.50, Ru 2.58", "Al 2.40, Ru 2.50, Ru 2.58", "Al 2.40, Ru 2.50, Ru 2.58"], "heights_over_the_clean_slab's_highest_atom_but_H_ang": [1.85, 3.66, 1.85, 1.85, 1.85], "largest_move_of_a_slab_atom_but_H_ang": 0.17, "bader_charge_e": -1.63, "atoms'_Hirshfeld_moments_muB": [0.0, 0.0, 0.0, 0.0, 0.0], "moment_of_the_cell_muB": 0.0, "work_function_eV": 4.55, "binding_within_the_cluster_lifted_off_and_frozen_eV": 16.46, "binding_of_that_frozen_cluster_to_the_slab_eV": 12.79, "distance_to_its_periodic_image_ang": 6.8, "atoms_from_its_middle_ang": ["Rh -1.29 1.29 -0.36", "Rh 0.00 0.00 1.45", "Rh -1.28 -1.29 -0.36", "Rh 1.28 1.29 -0.36", "Rh 1.28 -1.29 -0.36"], "nearest_slab_atoms_ang": ["Al -1.49 0.00 -2.38", "Al 1.49 0.00 -2.38", "Ru 0.00 2.23 -2.29", "Ru 0.00 -2.23 -2.29", "Ru -2.95 2.12 -2.14", "Ru 2.95 -2.12 -2.14", "Ru 2.95 2.12 -2.14", "Ru -2.95 -2.12 -2.14"]}}, "lone_adatom": {"binding_against_the_free_atom_eV": {"PBEsol": 5.72, "r²SCAN+rVV10": 4.95, "RPBE": 4.33}, "in_PBEsol": {"each_atom's_nearest_in_the_slab_ang": ["Ru 2.39, Ru 2.39, Al 2.62, Al 2.62"], "heights_over_the_clean_slab's_highest_atom_but_H_ang": [1.69], "largest_move_of_a_slab_atom_but_H_ang": 0.16, "bader_charge_e": -0.72, "atoms'_Hirshfeld_moments_muB": [0.0], "moment_of_the_cell_muB": 0.0, "work_function_eV": 4.55}}, "free_atom's_unpaired_electrons": {"PBEsol": 3.0, "r²SCAN+rVV10": 3.0, "RPBE": 3.0}, "bulk_metal_cohesive_energy_eV": {"PBEsol": 6.68, "r²SCAN+rVV10": 5.79, "RPBE": 4.99}, "clean_slab_in_PBEsol": {"work_function_eV": 4.78}, "other_runs": "Those of the lone adatom, the clean slab and the other references are in this pair's record of two atoms, and each smaller cluster's in its own.", "notes_on_the_results": {"doubts": ["With 4 and 5 Rh a learned potential gave a lower structure that came too near its periodic image, such as an endless chain, so a larger cell may hold a lower and longer shape.", "The program questioned the state or energy of the flat cluster in r²SCAN+rVV10 (unconfirmed_state) and the clean slab in r²SCAN+rVV10 (lower_energy_magnetic_state).", "The clean slab is magnetic in r²SCAN+rVV10, which may be an artefact, and the energies there include whatever of that magnetism the metal quenches."]}, "run_times": ["relaxations with a learned potential, and not DFT, 5 runs (69 atoms): 1 to 23 s each on one shared H100.", "search for a cluster's structures on the learned potential PET-MAD-S v1.6.0 (69 atoms): 296 s on 8 vCPUs (Intel Xeon).", "search for a cluster's structures on the learned potential PET-OMat-S v1.0.0 (69 atoms): 255 s on 8 vCPUs (Intel Xeon).", "PBEsol points of a first look at a cluster, in the DFT code, 13 runs (69 atoms): 88 to 353 s each on 8 vCPUs (AMD EPYC, Intel Xeon).", "PBEsol points of a first look at a cluster (first steps chosen on PET-OMat-S v1.0.0, corrected to them), in the DFT code, 6 runs (69 atoms): 87 to 231 s each on 8 vCPUs (AMD EPYC, Intel Xeon).", "PBEsol points of a first look at a cluster (first steps chosen on PET-MAD-S v1.6.0, corrected to them), in the DFT code, 5 runs (69 atoms): 113 to 218 s each on 8 vCPUs (AMD EPYC, Intel Xeon).", "PBEsol points that relax a cluster, with the search for lower states, in the DFT code (69 atoms): 187 s on 16 vCPUs (AMD EPYC).", "PBEsol points that relax a cluster, with the search for lower states (first steps chosen on PET-MAD-S v1.6.0, corrected to them), in the DFT code (69 atoms): 152 s on 16 vCPUs (AMD EPYC).", "PBEsol points that relax a cluster, with the search for lower states (first steps chosen on PET-OMat-S v1.0.0, corrected to them), in the DFT code, 2 runs (69 atoms): 177 to 240 s each on 16 vCPUs (AMD EPYC).", "r²SCAN+rVV10 points that relax a cluster, with the search for lower states, in the DFT code (69 atoms): 3,736 s on 16 vCPUs (Intel Xeon).", "RPBE points that relax a cluster, with the search for lower states, in the DFT code (69 atoms): 181 s on 16 vCPUs (AMD EPYC).", "PBEsol single points of a cluster lifted off its slab, with the search for lower states, in the DFT code, 2 runs (5 atoms): 36 to 115 s each on 8 vCPUs (AMD EPYC, Intel Xeon).", "r²SCAN+rVV10 points that relax a cluster, with the search for lower states (first steps chosen on PET-OMat-S v1.0.0, corrected to them), in the DFT code (69 atoms): 808 s on 16 vCPUs (AMD EPYC).", "RPBE points that relax a cluster, with the search for lower states (first steps chosen on PET-OMat-S v1.0.0, corrected to them), in the DFT code (69 atoms): 2,073 s on 16 vCPUs (Intel Xeon)."]}